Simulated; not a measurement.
{"formula": "Fr3KCl4", "space_group": "Cmmm", "property": "effective masses", "method": {"name": "r²SCAN+rVV10 without spin–orbit coupling or phonons, as the bare bands' conductivity masses, averaged over each edge's carriers at 300 K", "program": "The DFT code and BoltzTraP2 26.3.1", "known_error": "In our tests against HSE06 with spin–orbit coupling, r²SCAN's mean masses were 8% off for the electrons of 12 semiconductors and 13% off for the holes of nine, which were mostly too light."}, "notes": ["A carrier's mass is the harmonic mean over directions.", "The distance to the next band is the least at one k-point, among the states within 0.1 eV of the edge.", "Spin–orbit coupling on its heavy atoms can change the masses markedly.", "Coordinates of k are in the reciprocal axes of the conventional cell.", "The remaining notes are on the crystal's structure and ground state.", "Nearly all the compounds of Fr from which the hull is built are copies of like elements' compounds, so a missing competing phase is likelier than usual.", "The gap of a halide in r²SCAN+rVV10 is typically 25 to 35% too narrow, by our tests.", "With spin–orbit coupling a gap in r²SCAN+rVV10 is usually too narrow, so it needn't be nearer the real one than the gap without."], "values": {"electron_mass_mₑ": 0.39, "electron_masses_by_direction_mₑ": {"along c": 0.38, "along b": 0.39, "along a": 0.4}, "electron_density_of_states_mass_mₑ": 0.39, "effective_density_of_conduction_states_at_300_K_per_cm3": 6.1e+18, "conduction_bottom_at": "Γ", "distance_to_the_next_conduction_band_eV": 0.84, "hole_mass_mₑ": 1.6, "hole_masses_by_direction_mₑ": {"along a": 1.1, "along c": 1.1, "along b": 7.9}, "hole_density_of_states_mass_mₑ": 7.1, "effective_density_of_valence_states_at_300_K_per_cm3": 4.8e+20, "valence_top_at": "zone-boundary point k = (0, 1, 0.5)", "distance_to_the_next_valence_band_eV": 0.0}, "structure": {"cell": {"a": 9.797, "b": 13.759, "c": 4.837}, "sites": [["Fr", "2a", 0, 0, 0], ["Fr", "4f", 0.25, 0.25, 0.5], ["K", "2b", 0.5, 0, 0], ["Cl", "4h", 0.2724, 0, 0.5], ["Cl", "4i", 0, 0.264, 0]], "relaxed_in": "r²SCAN+rVV10", "starting_structure": "a guess, made by putting other elements into another crystal's structure, with its cell estimated from like compounds, by learned potentials and a fit to DFT's volumes"}, "ground_state": {"method": "r²SCAN+rVV10", "program": "dft", "energy_above_hull_meV_per_atom": 60, "magnetic_order": "none"}, "notes_on_the_results": {"notes": ["Two bands meet at the valence top, to within 5 meV."]}, "run_times": {"this_property": ["r²SCAN+rVV10 single point with band energies (8 atoms, 32 k-points, bands at 36 k-points): 32 s on 4 vCPUs (Intel Xeon).", "r²SCAN+rVV10 single point with band energies, 5 runs (8 atoms, 32 k-points): from 13 s (bands at 219 k-points) to 36 s (bands at 320 k-points) on 16 vCPUs, summing to 2.3 min.", "BoltzTraP2, band interpolation and Boltzmann transport (8 atoms, 8 bands, 726 irreducible k-points): 13 s on 4 vCPUs (AMD EPYC).", "Together these used 40 vCPU-minutes."]}}